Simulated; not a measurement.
{"series": "Core-level shifts of Al in hexagonal La₂O₃", "what_changes": "its site, its partner and the charge", "about": "These values are gathered from the members' own records, and the series may have further members that aren't given here. A pair of members is compared in the methods that have both. The methods disagree on it if two put it in opposite orders, each by more than any stated margin, and it's otherwise too close to tell if one is within that margin. Signs are counted likewise. A percentage is null where the mean size is within the margin. Agreement between methods doesn't show that they're right.", "quantities": [{"quantity": "its Al 2p shift, against the line of Al_La(0) in the same crystal, in eV", "methods_and_checks": ["Each is a ΔSCF shift in VASP, with a whole core hole, on r²SCAN's structure in a cell of 120 sites, and is positive for a higher binding energy. A small v is a vacancy. This method missed its lab check: r²SCAN's shifts of hosts' atoms were a mean 56% off those measured for the same bonds at surfaces, at interfaces and in films, mostly too large at charged defects and too small at neutral ones, and its shifts of guests were 89% off. That of Si–H in silicon had the wrong sign, and no metal's line was checked. In our tests on a few gas molecules, the frozen core of this PAW file for Al put two Al 2p shifts a mean 0.15 eV (12%) off all-electron ΔSCF's in PySCF."], "members": [{"member": "Al_La–Al_La(0)", "note": "The Al has 4 O at 1.77 to 1.86 Å and 1 Al at 2.65 Å.", "r²SCAN": 0.37, "HSE06": 0.39, "PBEsol": 0.33}, {"member": "Al_La–F_O(+1)", "note": "The Al has 4 O at 1.80 to 1.81 Å. The site of O that holds F is of kind 1 of 2, which has 6 La at 2.73 Å in the perfect crystal.", "r²SCAN": 0.08, "HSE06": 0.09, "PBEsol": 0.08}, {"member": "Al_La–Ge_La(-1)", "note": "The Al has 4 O at 1.77 to 1.83 Å.", "r²SCAN": -0.18, "HSE06": -0.18, "PBEsol": -0.18}, {"member": "Al_La–Ge_La(-3)", "note": "The Al has 4 O at 1.76 to 1.80 Å.", "r²SCAN": -0.46, "HSE06": -0.47, "PBEsol": -0.44}, {"member": "Al_La–H_i(+1)", "note": "The Al has 4 O at 1.79 to 1.80 Å.", "r²SCAN": 0.01, "HSE06": 0.01, "PBEsol": 0.01}, {"member": "Al_La–H_i(-1)", "note": "The Al has 4 O at 1.78 to 1.82 Å.", "r²SCAN": -0.1, "HSE06": -0.11, "PBEsol": -0.1}, {"member": "Al_La–Hf_La(+1)", "note": "The Al has 4 O at 1.77 to 1.81 Å.", "r²SCAN": 0.02, "HSE06": 0.02, "PBEsol": 0.02}, {"member": "Al_La–Hf_La(-1)", "note": "The Al has 4 O at 1.77 to 1.84 Å, 1 Hf at 3.14 Å and 2 La at 3.23 Å.", "r²SCAN": -0.22, "HSE06": -0.23, "PBEsol": -0.22}, {"member": "Al_La–N_O(-1)", "note": "The Al has 3 O at 1.82 to 1.85 Å, 1 N at 1.86 Å and 1 La at 3.20 Å. The site of O that holds N is of kind 2 of 2, which has 4 La at 2.37 to 2.45 Å in the perfect crystal.", "r²SCAN": -0.55, "HSE06": -0.57, "PBEsol": -0.5}, {"member": "Al_La–O_i(-2)", "note": "The Al has 4 O at 1.77 to 1.82 Å.", "r²SCAN": -0.25, "HSE06": -0.25, "PBEsol": -0.24}, {"member": "Al_La–Si_La(-1)", "note": "The Al has 4 O at 1.76 to 1.81 Å.", "r²SCAN": -0.29, "HSE06": -0.3, "PBEsol": -0.28}, {"member": "Al_La–Sr_La(-1)", "note": "The Al has 4 O at 1.79 to 1.81 Å.", "r²SCAN": -0.16, "HSE06": -0.17, "PBEsol": -0.16}, {"member": "Al_La–Y_La(0)", "note": "The Al has 4 O at 1.79 to 1.81 Å and 1 Y at 3.22 Å.", "r²SCAN": -0.01, "HSE06": -0.01, "PBEsol": -0.01}, {"member": "Al_La–Zr_La(+1)", "note": "The Al has 4 O at 1.77 to 1.81 Å.", "r²SCAN": 0.02, "HSE06": 0.03, "PBEsol": 0.02}, {"member": "Al_La–Zr_La(-1)", "note": "The Al has 4 O at 1.77 to 1.83 Å, 1 Zr at 3.17 Å and 2 La at 3.23 Å.", "r²SCAN": -0.24, "HSE06": -0.25, "PBEsol": -0.24}, {"member": "Al_La–v_La(-3)", "note": "The Al has 4 O at 1.78 to 1.83 Å.", "r²SCAN": -0.46, "HSE06": -0.48, "PBEsol": -0.44}, {"member": "Al_La–v_O(+2)", "note": "The Al has 4 O at 1.80 to 1.82 Å. The empty site of O is of kind 1 of 2, which has 6 La at 2.73 Å in the perfect crystal. The empty site of O is of kind 2 of 2, which has 4 La at 2.37 to 2.45 Å in the perfect crystal.", "r²SCAN": 0.09, "HSE06": 0.1, "PBEsol": 0.09}, {"member": "Al_La–v_O(0)", "note": "The Al has 3 O at 1.84 to 1.86 Å. The empty site of O is of kind 2 of 2, which has 4 La at 2.37 to 2.45 Å in the perfect crystal.", "r²SCAN": -0.91, "HSE06": -0.85, "PBEsol": -0.72}], "agreement": {"margin": 0.1, "all methods": {"on_each_member's_sign": {"agree": 11, "disagree": 0, "too_close_to_tell": 7}, "on_each_pair's_order": {"agree": 118, "disagree": 0, "too_close_to_tell": 35}}, "HSE06 against r²SCAN": {"on_each_member's_sign": {"agree": 11, "disagree": 0, "too_close_to_tell": 7}, "on_each_pair's_order": {"agree": 119, "disagree": 0, "too_close_to_tell": 34}, "mean_difference": 0.000556, "mean_absolute_difference_as_percent_of_the_mean_size": 4.8, "mean_absolute_difference_in_changes_between_members_as_percent_of_their_mean_size": 5.6}, "PBEsol against r²SCAN": {"on_each_member's_sign": {"agree": 11, "disagree": 0, "too_close_to_tell": 7}, "on_each_pair's_order": {"agree": 118, "disagree": 0, "too_close_to_tell": 35}, "mean_difference": 0.0144, "mean_absolute_difference_as_percent_of_the_mean_size": 7.7, "mean_absolute_difference_in_changes_between_members_as_percent_of_their_mean_size": 10.6}}}]}